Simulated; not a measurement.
{"series": "Selective deposition: Hf(OtBu)₄ [tetrakis(tert-butoxo)hafnium] on a layer of AcOH [acetic acid] on each surface", "what_changes": "the surface", "about": "These values are gathered from the members' own records, and the series may have further members that aren't given here. A pair of members is compared in the methods that have both. The methods disagree on it if two put it in opposite orders, each by more than any stated margin, and it's otherwise too close to tell if one is within that margin. Signs are counted likewise. A percentage is null where the mean size is within the margin. Agreement between methods doesn't show that they're right.", "quantities": [{"quantity": "the whole precursor's adsorption energy on the full layer, in eV", "methods_and_checks": ["Plane-wave PAW DFT on slabs in the DFT code. Learned potentials proposed the structures, r²SCAN+rVV10 converged them, and any other method is a single point on those. Energies have no zero-point terms. Each member has the fastest of its searched reactions, by transition-state theory at 250 °C and 10 Pa, so the sort can change along the series. A product can fall back until its by-product leaves, or until a further step uses it up, which is assumed to take a second. An H atom that splits off an arriving molecule on a metal is assumed not to return. The layer is one packing in a small periodic cell, on an ideal slab, and a missing molecule repeats in every cell. A real layer has a range of gaps, and boundaries and dirt, and can spread aside to make room. A co-reactant can also change it, as by hydrolysing a silane's remaining ligands. So these numbers don't say whether a real film grows. No barrier in a layer has been checked against a measurement. Forty cases on layers were searched again, from another seed and with twice the effort. In r²SCAN+rVV10, 76 bound states moved by 0.06 eV on average (5% of the binding), and three were lower by 0.2 to 0.9 eV. 126 reactions' tops moved by 0.15 eV (13% of their mean distance from the gas's level): 12 were lower by 0.2 to 1.3 eV, and 14 higher by 0.2 to 1.0. So the fastest rate at 250 °C moved over a hundredfold on 17 of 75 faces. Both searches share their potentials and their rules for sites, and can miss the same path. These are calculated steps on ideal slabs, and no forecast of whether or where a film grows, even where the methods agree. A rule that we built on such steps called 22 of 50 published cases of selective deposition rightly (44%), where always saying “no selectivity” gets 25."], "members": [{"member": "amorphous HfO₂ with 6.7 OH per nm²", "r²SCAN+rVV10": -1.3, "rev-vdW-DF2": -1.06, "optB88-vdW": -1.6, "HSE06-D3(BJ)": -1.28, "ωB97M-V": -1.47}, {"member": "amorphous SiO₂ with 4.1 OH per nm²", "r²SCAN+rVV10": -1.23, "rev-vdW-DF2": -0.99, "optB88-vdW": -1.58, "HSE06-D3(BJ)": -1.18, "ωB97M-V": -1.35}, {"member": "amorphous Si₃N₄ with 4.3 NH₂ and 4.3 NH per nm²", "r²SCAN+rVV10": -0.97, "rev-vdW-DF2": -0.76, "optB88-vdW": -1.34, "HSE06-D3(BJ)": -0.95, "ωB97M-V": -1.13}, {"member": "bare Cu(111)", "r²SCAN+rVV10": -0.68, "rev-vdW-DF2": -0.58, "optB88-vdW": -0.93}, {"member": "bare Ru(0001)", "r²SCAN+rVV10": -0.75, "rev-vdW-DF2": -0.63, "optB88-vdW": -1.01}, {"member": "bare W(110)", "r²SCAN+rVV10": -0.75, "rev-vdW-DF2": -0.62, "optB88-vdW": -1.02}], "agreement": {"margin": 0.1, "all methods": {"on_each_member's_sign": {"agree": 6, "disagree": 0}, "on_each_pair's_order": {"agree": 11, "disagree": 0, "too_close_to_tell": 4}}, "rev-vdW-DF2 against r²SCAN+rVV10": {"on_each_member's_sign": {"agree": 6, "disagree": 0}, "on_each_pair's_order": {"agree": 11, "disagree": 0, "too_close_to_tell": 4}, "mean_difference": 0.173, "mean_absolute_difference_as_percent_of_the_mean_size": 18.3, "mean_absolute_difference_in_changes_between_members_as_percent_of_their_mean_size": 23.9}, "optB88-vdW against r²SCAN+rVV10": {"on_each_member's_sign": {"agree": 6, "disagree": 0}, "on_each_pair's_order": {"agree": 11, "disagree": 0, "too_close_to_tell": 4}, "mean_difference": -0.3, "mean_absolute_difference_as_percent_of_the_mean_size": 31.7, "mean_absolute_difference_in_changes_between_members_as_percent_of_their_mean_size": 18.9}, "HSE06-D3(BJ) against r²SCAN+rVV10": {"on_each_member's_sign": {"agree": 3, "disagree": 0}, "on_each_pair's_order": {"agree": 2, "disagree": 0, "too_close_to_tell": 1}, "mean_difference": 0.03, "mean_absolute_difference_as_percent_of_the_mean_size": 2.6, "mean_absolute_difference_in_changes_between_members_as_percent_of_their_mean_size": 9.1}, "ωB97M-V against r²SCAN+rVV10": {"on_each_member's_sign": {"agree": 3, "disagree": 0}, "on_each_pair's_order": {"agree": 2, "disagree": 0, "too_close_to_tell": 1}, "mean_difference": -0.15, "mean_absolute_difference_as_percent_of_the_mean_size": 12.9, "mean_absolute_difference_in_changes_between_members_as_percent_of_their_mean_size": 15.2}}}, {"quantity": "the energy of the fastest reaction's top on the full layer, from the reactants, in eV", "methods_and_checks": ["Plane-wave PAW DFT on slabs in the DFT code. Learned potentials proposed the structures, r²SCAN+rVV10 converged them, and any other method is a single point on those. Energies have no zero-point terms. Each member has the fastest of its searched reactions, by transition-state theory at 250 °C and 10 Pa, so the sort can change along the series. A product can fall back until its by-product leaves, or until a further step uses it up, which is assumed to take a second. An H atom that splits off an arriving molecule on a metal is assumed not to return. The layer is one packing in a small periodic cell, on an ideal slab, and a missing molecule repeats in every cell. A real layer has a range of gaps, and boundaries and dirt, and can spread aside to make room. A co-reactant can also change it, as by hydrolysing a silane's remaining ligands. So these numbers don't say whether a real film grows. No barrier in a layer has been checked against a measurement. Forty cases on layers were searched again, from another seed and with twice the effort. In r²SCAN+rVV10, 76 bound states moved by 0.06 eV on average (5% of the binding), and three were lower by 0.2 to 0.9 eV. 126 reactions' tops moved by 0.15 eV (13% of their mean distance from the gas's level): 12 were lower by 0.2 to 1.3 eV, and 14 higher by 0.2 to 1.0. So the fastest rate at 250 °C moved over a hundredfold on 17 of 75 faces. Both searches share their potentials and their rules for sites, and can miss the same path. These are calculated steps on ideal slabs, and no forecast of whether or where a film grows, even where the methods agree. A rule that we built on such steps called 22 of 50 published cases of selective deposition rightly (44%), where always saying “no selectivity” gets 25."], "members": [{"member": "amorphous HfO₂ with 6.7 OH per nm²", "note": "[C₂H₃O₂]* + Hf(OtBu)₄ → OtBu* + [C₂H₃O₂]Hf(OtBu)₃*, where the inhibitor's group is in square brackets. Its top is a constrained structure, and no saddle. Somewhere on its path other bonds changed too, or an inhibitor was pushed up.", "r²SCAN+rVV10": 0.82, "rev-vdW-DF2": 1.16, "optB88-vdW": 0.5, "HSE06-D3(BJ)": 1.04, "ωB97M-V": 0.62}, {"member": "amorphous SiO₂ with 4.1 OH per nm²", "note": "O–H* + Hf(OtBu)₄ → O–Hf(OtBu)₃* + tBuOH. ", "r²SCAN+rVV10": -0.45, "rev-vdW-DF2": -0.17, "optB88-vdW": -0.86, "HSE06-D3(BJ)": -0.2, "ωB97M-V": -0.63}, {"member": "amorphous Si₃N₄ with 4.3 NH₂ and 4.3 NH per nm²", "note": "N–H* + Hf(OtBu)₄ → N–Hf(OtBu)₃* + tBuOH. Its top is a constrained structure, and no saddle.", "r²SCAN+rVV10": 1.56, "rev-vdW-DF2": 1.99, "optB88-vdW": 1.28, "HSE06-D3(BJ)": 1.87, "ωB97M-V": 1.22}, {"member": "bare Cu(111)", "note": "The products of scission of its Hf–OtBu bond didn't keep their bonds as DFT relaxed them. The products of scission of one of its C–H bonds didn't keep their bonds as DFT relaxed them. The products of an attack at the O that anchors the inhibitor, with a ligand going to the face's Cu didn't keep their bonds as DFT relaxed them."}, {"member": "bare Ru(0001)", "note": "Hf(OtBu)₄ → C₁₆H₃₅HfO₄* + H*, by C–H scission. Its top is a constrained structure, and no saddle. Somewhere on its path inhibitors have moved across the face, with no barrier calculated for that.", "r²SCAN+rVV10": 3.86, "rev-vdW-DF2": 4.37, "optB88-vdW": 4.0}, {"member": "bare W(110)", "note": "Hf(OtBu)₄ → C₁₆H₃₅HfO₄* + H*, by C–H scission. Its top is a constrained structure, and no saddle. Somewhere on its path inhibitors have moved across the face, with no barrier calculated for that.", "r²SCAN+rVV10": 4.55, "rev-vdW-DF2": 5.03, "optB88-vdW": 4.63}], "agreement": {"margin": 0.1, "all methods": {"on_each_member's_sign": {"agree": 5, "disagree": 0}, "on_each_pair's_order": {"agree": 10, "disagree": 0}}, "rev-vdW-DF2 against r²SCAN+rVV10": {"on_each_member's_sign": {"agree": 5, "disagree": 0}, "on_each_pair's_order": {"agree": 10, "disagree": 0}, "mean_difference": 0.408, "mean_absolute_difference_as_percent_of_the_mean_size": 18.1, "mean_absolute_difference_in_changes_between_members_as_percent_of_their_mean_size": 4.6}, "optB88-vdW against r²SCAN+rVV10": {"on_each_member's_sign": {"agree": 5, "disagree": 0}, "on_each_pair's_order": {"agree": 10, "disagree": 0}, "mean_difference": -0.158, "mean_absolute_difference_as_percent_of_the_mean_size": 10.9, "mean_absolute_difference_in_changes_between_members_as_percent_of_their_mean_size": 11.5}, "HSE06-D3(BJ) against r²SCAN+rVV10": {"on_each_member's_sign": {"agree": 3, "disagree": 0}, "on_each_pair's_order": {"agree": 3, "disagree": 0}, "mean_difference": 0.26, "mean_absolute_difference_as_percent_of_the_mean_size": 27.6, "mean_absolute_difference_in_changes_between_members_as_percent_of_their_mean_size": 4.5}, "ωB97M-V against r²SCAN+rVV10": {"on_each_member's_sign": {"agree": 3, "disagree": 0}, "on_each_pair's_order": {"agree": 3, "disagree": 0}, "mean_difference": -0.24, "mean_absolute_difference_as_percent_of_the_mean_size": 25.4, "mean_absolute_difference_in_changes_between_members_as_percent_of_their_mean_size": 8.0}}}, {"quantity": "the whole precursor's adsorption energy on the layer with one molecule missing, in eV", "methods_and_checks": ["Plane-wave PAW DFT on slabs in the DFT code. Learned potentials proposed the structures, r²SCAN+rVV10 converged them, and any other method is a single point on those. Energies have no zero-point terms. Each member has the fastest of its searched reactions, by transition-state theory at 250 °C and 10 Pa, so the sort can change along the series. A product can fall back until its by-product leaves, or until a further step uses it up, which is assumed to take a second. An H atom that splits off an arriving molecule on a metal is assumed not to return. The layer is one packing in a small periodic cell, on an ideal slab, and a missing molecule repeats in every cell. A real layer has a range of gaps, and boundaries and dirt, and can spread aside to make room. A co-reactant can also change it, as by hydrolysing a silane's remaining ligands. So these numbers don't say whether a real film grows. No barrier in a layer has been checked against a measurement. Forty cases on layers were searched again, from another seed and with twice the effort. In r²SCAN+rVV10, 76 bound states moved by 0.06 eV on average (5% of the binding), and three were lower by 0.2 to 0.9 eV. 126 reactions' tops moved by 0.15 eV (13% of their mean distance from the gas's level): 12 were lower by 0.2 to 1.3 eV, and 14 higher by 0.2 to 1.0. So the fastest rate at 250 °C moved over a hundredfold on 17 of 75 faces. Both searches share their potentials and their rules for sites, and can miss the same path. These are calculated steps on ideal slabs, and no forecast of whether or where a film grows, even where the methods agree. A rule that we built on such steps called 22 of 50 published cases of selective deposition rightly (44%), where always saying “no selectivity” gets 25."], "members": [{"member": "amorphous HfO₂ with 6.7 OH per nm²", "r²SCAN+rVV10": -1.21, "rev-vdW-DF2": -0.93, "optB88-vdW": -1.45, "HSE06-D3(BJ)": -1.15, "ωB97M-V": -1.38}, {"member": "amorphous SiO₂ with 4.1 OH per nm²", "r²SCAN+rVV10": -1.13, "rev-vdW-DF2": -0.92, "optB88-vdW": -1.45, "HSE06-D3(BJ)": -1.09, "ωB97M-V": -1.22}, {"member": "amorphous Si₃N₄ with 4.3 NH₂ and 4.3 NH per nm²", "r²SCAN+rVV10": -1.33, "rev-vdW-DF2": -1.04, "optB88-vdW": -1.59, "HSE06-D3(BJ)": -1.24, "ωB97M-V": -1.5}, {"member": "bare Cu(111)", "r²SCAN+rVV10": -0.83, "rev-vdW-DF2": -0.63, "optB88-vdW": -1.09}, {"member": "bare Ru(0001)", "r²SCAN+rVV10": -0.76, "rev-vdW-DF2": -0.61, "optB88-vdW": -1.01}, {"member": "bare W(110)", "r²SCAN+rVV10": -0.64, "rev-vdW-DF2": -0.52, "optB88-vdW": -0.89}], "agreement": {"margin": 0.1, "all methods": {"on_each_member's_sign": {"agree": 6, "disagree": 0}, "on_each_pair's_order": {"agree": 11, "disagree": 0, "too_close_to_tell": 4}}, "rev-vdW-DF2 against r²SCAN+rVV10": {"on_each_member's_sign": {"agree": 6, "disagree": 0}, "on_each_pair's_order": {"agree": 12, "disagree": 0, "too_close_to_tell": 3}, "mean_difference": 0.208, "mean_absolute_difference_as_percent_of_the_mean_size": 21.2, "mean_absolute_difference_in_changes_between_members_as_percent_of_their_mean_size": 24.5}, "optB88-vdW against r²SCAN+rVV10": {"on_each_member's_sign": {"agree": 6, "disagree": 0}, "on_each_pair's_order": {"agree": 13, "disagree": 0, "too_close_to_tell": 2}, "mean_difference": -0.263, "mean_absolute_difference_as_percent_of_the_mean_size": 26.8, "mean_absolute_difference_in_changes_between_members_as_percent_of_their_mean_size": 8.6}, "HSE06-D3(BJ) against r²SCAN+rVV10": {"on_each_member's_sign": {"agree": 3, "disagree": 0}, "on_each_pair's_order": {"agree": 1, "disagree": 0, "too_close_to_tell": 2}, "mean_difference": 0.0633, "mean_absolute_difference_as_percent_of_the_mean_size": 5.2, "mean_absolute_difference_in_changes_between_members_as_percent_of_their_mean_size": 25.0}, "ωB97M-V against r²SCAN+rVV10": {"on_each_member's_sign": {"agree": 3, "disagree": 0}, "on_each_pair's_order": {"agree": 2, "disagree": 0, "too_close_to_tell": 1}, "mean_difference": -0.143, "mean_absolute_difference_as_percent_of_the_mean_size": 11.7, "mean_absolute_difference_in_changes_between_members_as_percent_of_their_mean_size": 40.0}}}, {"quantity": "the energy of the fastest reaction's top on the layer with one molecule missing, from the reactants, in eV", "methods_and_checks": ["Plane-wave PAW DFT on slabs in the DFT code. Learned potentials proposed the structures, r²SCAN+rVV10 converged them, and any other method is a single point on those. Energies have no zero-point terms. Each member has the fastest of its searched reactions, by transition-state theory at 250 °C and 10 Pa, so the sort can change along the series. A product can fall back until its by-product leaves, or until a further step uses it up, which is assumed to take a second. An H atom that splits off an arriving molecule on a metal is assumed not to return. The layer is one packing in a small periodic cell, on an ideal slab, and a missing molecule repeats in every cell. A real layer has a range of gaps, and boundaries and dirt, and can spread aside to make room. A co-reactant can also change it, as by hydrolysing a silane's remaining ligands. So these numbers don't say whether a real film grows. No barrier in a layer has been checked against a measurement. Forty cases on layers were searched again, from another seed and with twice the effort. In r²SCAN+rVV10, 76 bound states moved by 0.06 eV on average (5% of the binding), and three were lower by 0.2 to 0.9 eV. 126 reactions' tops moved by 0.15 eV (13% of their mean distance from the gas's level): 12 were lower by 0.2 to 1.3 eV, and 14 higher by 0.2 to 1.0. So the fastest rate at 250 °C moved over a hundredfold on 17 of 75 faces. Both searches share their potentials and their rules for sites, and can miss the same path. These are calculated steps on ideal slabs, and no forecast of whether or where a film grows, even where the methods agree. A rule that we built on such steps called 22 of 50 published cases of selective deposition rightly (44%), where always saying “no selectivity” gets 25."], "members": [{"member": "amorphous HfO₂ with 6.7 OH per nm²", "note": "O–H* + Hf(OtBu)₄ → O–Hf(OtBu)₃* + tBuOH. Somewhere on its path other bonds changed too, or an inhibitor was pushed up.", "r²SCAN+rVV10": 0.03, "rev-vdW-DF2": 0.4, "optB88-vdW": -0.24, "HSE06-D3(BJ)": 0.29, "ωB97M-V": -0.25}, {"member": "amorphous SiO₂ with 4.1 OH per nm²", "note": "O–H* + Hf(OtBu)₄ → O–Hf(OtBu)₃* + tBuOH.", "r²SCAN+rVV10": -0.86, "rev-vdW-DF2": -0.55, "optB88-vdW": -1.24, "HSE06-D3(BJ)": -0.72, "ωB97M-V": -0.96}, {"member": "amorphous Si₃N₄ with 4.3 NH₂ and 4.3 NH per nm²", "note": "N–H* + Hf(OtBu)₄ → N–Hf(OtBu)₃* + tBuOH.", "r²SCAN+rVV10": 0.89, "rev-vdW-DF2": 1.25, "optB88-vdW": 0.56, "HSE06-D3(BJ)": 1.08, "ωB97M-V": 0.6}, {"member": "bare Cu(111)", "note": "Hf(OtBu)₄ → C₁₆H₃₅HfO₄* + H*, by C–H scission. Somewhere on its path inhibitors have moved across the face, with no barrier calculated for that.", "r²SCAN+rVV10": 1.15, "rev-vdW-DF2": 1.53, "optB88-vdW": 1.08}, {"member": "bare Ru(0001)", "note": "Hf(OtBu)₄ → C₁₆H₃₅HfO₄* + H*, by C–H scission.", "r²SCAN+rVV10": 1.15, "rev-vdW-DF2": 1.65, "optB88-vdW": 1.26}, {"member": "bare W(110)", "note": "Hf(OtBu)₄ → C₁₆H₃₅HfO₄* + H*, by C–H scission.", "r²SCAN+rVV10": 2.48, "rev-vdW-DF2": 2.97, "optB88-vdW": 2.53}], "agreement": {"margin": 0.1, "all methods": {"on_each_member's_sign": {"agree": 5, "disagree": 1}, "on_each_pair's_order": {"agree": 14, "disagree": 0, "too_close_to_tell": 1}}, "rev-vdW-DF2 against r²SCAN+rVV10": {"on_each_member's_sign": {"agree": 5, "disagree": 0, "too_close_to_tell": 1}, "on_each_pair's_order": {"agree": 14, "disagree": 0, "too_close_to_tell": 1}, "mean_difference": 0.402, "mean_absolute_difference_as_percent_of_the_mean_size": 36.7, "mean_absolute_difference_in_changes_between_members_as_percent_of_their_mean_size": 6.6}, "optB88-vdW against r²SCAN+rVV10": {"on_each_member's_sign": {"agree": 5, "disagree": 0, "too_close_to_tell": 1}, "on_each_pair's_order": {"agree": 14, "disagree": 0, "too_close_to_tell": 1}, "mean_difference": -0.148, "mean_absolute_difference_as_percent_of_the_mean_size": 18.4, "mean_absolute_difference_in_changes_between_members_as_percent_of_their_mean_size": 18.7}, "HSE06-D3(BJ) against r²SCAN+rVV10": {"on_each_member's_sign": {"agree": 2, "disagree": 0, "too_close_to_tell": 1}, "on_each_pair's_order": {"agree": 3, "disagree": 0}, "mean_difference": 0.197, "mean_absolute_difference_as_percent_of_the_mean_size": 33.1, "mean_absolute_difference_in_changes_between_members_as_percent_of_their_mean_size": 6.9}, "ωB97M-V against r²SCAN+rVV10": {"on_each_member's_sign": {"agree": 2, "disagree": 0, "too_close_to_tell": 1}, "on_each_pair's_order": {"agree": 3, "disagree": 0}, "mean_difference": -0.223, "mean_absolute_difference_as_percent_of_the_mean_size": 37.6, "mean_absolute_difference_in_changes_between_members_as_percent_of_their_mean_size": 10.9}}}]}